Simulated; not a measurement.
{"property": "how strain changes a point defect's energies", "host": "silicon", "formula": "Si", "defect": "S on a site of Si paired with Sb on a site of Si", "symbol": "S_Si–Sb_Si", "method": "Plane-wave PAW DFT, in a supercell of 256 sites with one k-point away from Γ, Gaussian smearing of 0.01 eV and no symmetry, at 0 K and without vibrations, dispersion or spin–orbit coupling. Each charge starts from its own lowest site, structure and spin, which a search of many sites, rebonded shapes and random moves had found in r²SCAN and HSE06, without strain and with an older build. HSE06 relaxed the atoms to 0.005 eV/Å without strain, and to 0.01 at each strain of the series. DD-r²SCAN and r²SCAN each moved the atoms again, without strain. Each method has its own lattice and elastic constants, and its cutoff's middle is 390 eV in HSE06, 450 eV in DD-r²SCAN and 450 eV in r²SCAN. DD-r²SCAN is a dielectric-dependent global hybrid on r²SCAN, whose 8.5% of exact exchange is the inverse of r²SCAN's optical permittivity. G₀W₀ gives only the slope of the host's gap, on r²SCAN's orbitals and lattice and among 6×6×6 k-points, and warned that its gap or screening isn't converged. Each relaxed cell was searched for lower electronic states, with an open shell's net spin held. A strained one starts from the unstrained structure and magnetic order, so another form may come lower under strain. Dipoles come from the stress less the perfect supercell's, averaged over the defect's own symmetry. Charged formation energies have Kumagai and Oba's correction, with r²SCAN's static permittivity and its slope in the strain. Their dipoles take the band edge's own slope, in place of the program's estimated offset.", "known_error": "Against measurements, and as a share of their mean size, HSE06 missed the volumes of 12 dopants in Si, Ge, GaAs and diamond by 20% on average, the pressure shifts of 16 levels in Si, Ge, GaAs and InP by 19%, and the traceless dipoles of 6 defects in Si and diamond by 26%, with every clear sign right. Most of those levels' shifts are largely the band's own. No other host was checked, and so no oxide or nitride.", "definitions": "Strain and stress are positive in tension. The conventional cell's a lies along x and its b in the plane of x and y, and tensors are listed as xx, yy, zz, yz, xz and xy. The elastic dipole is minus the formation energy's slope in the strain, with the atoms' chemical potentials fixed. The relaxation volume is that energy's slope in the pressure, where 1 Å³ is 6.24 meV/GPa. It's the crystal's change of volume at a fixed number of sites. An atom's listed neighbours are only its nearest, and may leave out bonds that are over about a tenth longer. A charged defect's values depend on where its electrons go, and have the Fermi level tied to the valence band's top unless they name the conduction band. Where a strain splits either edge, dipoles and slopes take its mean, while the series takes the highest valence state and the lowest conduction one. Under biaxial strain the crystal is a film on the named plane with a free face, and under uniaxial stress a bar along the named direction with free sides, both by linear elasticity. Slopes are for the printed orientation under each equivalent plane or direction. The series takes at each sign the one that lowers the energy most, as if the defect could turn. Each charge is oriented and turned by itself, so the difference of two charges' printed slopes needn't be a level's.", "notes": [], "host_crystal": {"space_group": "Fd-3m", "a_b_c_Å": {"HSE06": [5.439, 5.439, 5.439], "DD-r²SCAN": [5.438, 5.438, 5.438], "r²SCAN": [5.444, 5.444, 5.444]}, "volume_per_atom_Å3": {"HSE06": 20.11, "DD-r²SCAN": 20.1, "r²SCAN": 20.17}, "bulk_modulus_GPa": {"HSE06": 98, "DD-r²SCAN": 99, "r²SCAN": 97}, "elastic_constants_in_HSE06_GPa": {"C11": 169, "C12": 63, "C44": 81}, "band_gap_eV": {"HSE06": 1.14, "DD-r²SCAN": 1.13, "r²SCAN": 0.77}, "gap_under_pressure_meV_per_GPa": {"HSE06": -17.8, "DD-r²SCAN": -17.0, "r²SCAN": -17.7, "G₀W₀": -15.4}, "dipole_to_add_per_unit_charge_for_the_conduction_band_in_HSE06_eV": [-1.7, -1.7, -1.7, 0.0, 0.0, 0.0]}, "states": [{"charge": 1, "net_spin_μB": 0, "structure_in_HSE06": {"point_group_within_0.04_Å": "3m", "in_words": "One Sb has 3 Si at 2.54 Å, and lies 0.15 Å from a site of Si, which in the perfect crystal has 4 neighbours at a mean 2.35 Å. One S has 3 Si at 2.28 Å, and lies 1.04 Å from a site of Si, which in the perfect crystal has 4 neighbours at a mean 2.35 Å.", "nearest_atoms_Å": ["S -0.94 0.94 0.94", "Sb 0.94 -0.94 -0.94", "Si 1.00 1.79 1.79", "Si -1.79 1.79 -1.00", "Si -1.79 -1.00 1.79", "Si -0.36 -2.48 -2.48", "Si 2.48 0.36 -2.48", "Si 2.48 -2.48 0.36"]}, "Bader_charges_and_volumes_in_HSE06": "Sb -0.24 e and 31.8 Å³; S -1.38 e and 24.5 Å³", "elastic_dipole_eV": {"HSE06": [6.2, 6.2, 6.2, 4.4, -4.4, -4.4], "DD-r²SCAN": [6.7, 6.7, 6.7, 4.6, -4.6, -4.6], "r²SCAN": [6.7, 6.7, 6.7, 4.5, -4.5, -4.5]}, "relaxation_volume_Å3": {"HSE06": 10.2, "DD-r²SCAN": 10.8, "r²SCAN": 11.0}, "relaxation_volume_with_the_Fermi_level_at_the_conduction_band_Å3": {"HSE06": 7.4, "DD-r²SCAN": 8.1, "r²SCAN": 8.2}, "slopes_of_the_formation_energy": {"meV_per_%_of_biaxial_strain": {"(0 0 1), (0 1 0), (1 0 0)": {"HSE06": -79, "DD-r²SCAN": -84, "r²SCAN": -84}}, "meV_per_%_of_strain_under_uniaxial_stress": {"[1 1 0], [1 0 1], [0 1 -1]": {"HSE06": 10, "DD-r²SCAN": 9, "r²SCAN": 8}, "[1 -1 0], [1 0 -1], [0 1 1]": {"HSE06": -84, "DD-r²SCAN": -88, "r²SCAN": -87}}}}, {"charge": 0, "net_spin_μB": 1, "structure_in_HSE06": {"point_group_within_0.04_Å": "3m", "in_words": "One S has 3 Si at 2.31 Å, and lies 0.96 Å from a site of Si, which in the perfect crystal has 4 neighbours at a mean 2.35 Å. One Sb has 3 Si at 2.54 Å, and lies on a site of Si, which in the perfect crystal has 4 neighbours at a mean 2.35 Å.", "nearest_atoms_Å": ["S -0.92 -0.92 0.92", "Sb 0.92 0.92 -0.92", "Si -1.83 1.00 1.83", "Si -1.83 -1.83 -1.00", "Si 1.00 -1.83 1.83", "Si -0.38 2.46 -2.46", "Si 2.46 2.46 0.38", "Si 2.46 -0.38 -2.46"]}, "Bader_charges_and_volumes_in_HSE06": "S -1.32 e and 24.5 Å³; Sb -0.20 e and 31.4 Å³", "elastic_dipole_eV": {"HSE06": [5.6, 5.6, 5.6, -3.1, -3.1, 3.1], "DD-r²SCAN": [6.1, 6.1, 6.1, -3.3, -3.3, 3.3], "r²SCAN": [6.0, 6.0, 6.0, -3.2, -3.2, 3.2]}, "relaxation_volume_Å3": {"HSE06": 9.2, "DD-r²SCAN": 9.9, "r²SCAN": 9.9}, "slopes_of_the_formation_energy": {"meV_per_%_of_biaxial_strain": {"(0 0 1), (0 1 0), (1 0 0)": {"HSE06": -71, "DD-r²SCAN": -77, "r²SCAN": -76}}, "meV_per_%_of_strain_under_uniaxial_stress": {"[1 1 0], [1 0 -1], [0 1 -1]": {"HSE06": -66, "DD-r²SCAN": -71, "r²SCAN": -69}, "[1 -1 0], [0 1 1], [1 0 1]": {"HSE06": 1, "DD-r²SCAN": -1, "r²SCAN": -2}}}}], "levels": [{"transition": "(+1/0)", "above_the_valence_band_eV": {"HSE06": 1.06, "DD-r²SCAN": 0.97, "r²SCAN": 0.71}, "growth_of_its_distance_from_the_valence_band_meV_per_GPa": {"HSE06": -7, "DD-r²SCAN": -6, "r²SCAN": -7}, "growth_of_its_distance_from_the_conduction_band_meV_per_GPa": {"HSE06": -11, "DD-r²SCAN": -11, "r²SCAN": -11}}], "agreement_of_the_methods": "Each of the defect's volumes and slopes has 3 methods. Of the 10 that aren't close to zero, they agree on every sign, and their range is a median 7% of the largest size. They agree on the order of the charges' volumes.", "series_in_HSE06": {"hydrostatic_pressure": {"volume_change_%": [-1.5, 0.0, 1.5], "pressure_GPa": [1.52, 0.0, -1.42], "band_gap_eV": [1.109, 1.136, 1.162], "charge_+1": {"change_in_formation_energy_meV": [94, 0, -95], "the_same_at_the_conduction_band_meV": [66, 0, -69], "mean_distance_from_Sb_to_its_3_nearest_Si_Å": [2.535, 2.543, 2.552], "mean_distance_from_S_to_its_3_nearest_Si_Å": [2.272, 2.284, 2.295]}, "charge_0": {"change_in_formation_energy_meV": [82, 0, -86], "mean_distance_from_S_to_its_3_nearest_Si_Å": [2.297, 2.31, 2.324], "mean_distance_from_Sb_to_its_3_nearest_Si_Å": [2.534, 2.543, 2.552]}, "(+1/0)_above_the_valence_band_eV": [1.052, 1.063, 1.072]}, "biaxial_strain_on_(0 0 1)_unless_another_is_named": {"strain_%": [-2.0, -1.0, 0.0, 1.0, 2.0], "stress_GPa": [-3.92, -1.9, 0.0, 1.8, 3.49], "volume_change_per_unit_strain": 1.26, "band_gap_eV": [0.89, 1.015, 1.136, 0.965, 0.799], "rise_of_the_valence_top_beyond_its_mean_slope_meV": [97, 46, 0, 86, 169], "what_spin–orbit_coupling_would_add_to_that_rise_meV": [0, 0, 0, -14, -16], "charge_+1": {"change_in_formation_energy_meV": [220, 117, 0, -1, -18], "the_same_at_the_conduction_band_meV": [-26, -4, 0, -172, -355], "mean_distance_from_Sb_to_its_3_nearest_Si_Å": [2.53, 2.536, 2.543, 2.551, 2.559], "mean_distance_from_S_to_its_3_nearest_Si_Å": [2.266, 2.274, 2.284, 2.294, 2.303]}, "charge_0": {"change_in_formation_energy_meV": [36, 38, 0, -103, -247], "mean_distance_from_S_to_its_3_nearest_Si_Å": [2.292, 2.299, 2.31, 2.317, 2.323], "mean_distance_from_Sb_to_its_3_nearest_Si_Å": [2.532, 2.537, 2.543, 2.551, 2.56]}, "(+1/0)_above_the_valence_band_eV": [0.878, 0.984, 1.063, 0.961, 0.834], "notes": ["At +2%, (+1/0) lies in the conduction band, so the charge 0 isn't stable in the gap there, though the supercell holds it."]}, "uniaxial_stress_along_[1 1 0]_unless_another_is_named": {"strain_%": [-1.0, 0.0, 1.0], "stress_GPa": [-1.76, 0.0, 1.7], "volume_change_per_unit_strain": 0.59, "band_gap_eV": [1.027, 1.136, 1.048], "rise_of_the_valence_top_beyond_its_mean_slope_meV": [74, 0, 40], "what_spin–orbit_coupling_would_add_to_that_rise_meV": [-13, 0, -5], "charge_+1": {"direction": ["[1 1 0]", null, "[1 -1 0]"], "change_in_formation_energy_meV": [61, 0, -50], "the_same_at_the_conduction_band_meV": [-48, 0, -138], "mean_distance_from_Sb_to_its_3_nearest_Si_Å": [2.538, 2.543, 2.545], "mean_distance_from_S_to_its_3_nearest_Si_Å": [2.276, 2.284, 2.285]}, "charge_0": {"direction": ["[1 -1 0]", null, "[1 1 0]"], "change_in_formation_energy_meV": [-20, 0, -74], "mean_distance_from_S_to_its_3_nearest_Si_Å": [2.302, 2.31, 2.312], "mean_distance_from_Sb_to_its_3_nearest_Si_Å": [2.539, 2.543, 2.545]}, "(+1/0)_above_the_valence_band_eV": [0.981, 1.063, 1.038]}}, "run_times": ["HSE06 relaxation and search for lower states of the perfect supercell, in the DFT code (256 atoms): 30 s on one H200.", "HSE06 relaxation and search for lower states, in the DFT code, 2 runs (256 atoms): 39 to 57 s each on one H100.", "HSE06 relaxations and searches for lower states under strain of the perfect supercell, in the DFT code, 2 runs (256 atoms): 59 to 105 s each on one H100.", "HSE06 relaxations and searches for lower states under strain of the perfect supercell, in the DFT code, 2 runs (256 atoms): 61 to 65 s each on one H200.", "HSE06 relaxations and searches for lower states under strain, in the DFT code, 2 runs (256 atoms): 257 to 297 s each on one H100.", "DD-r²SCAN relaxation and search for lower states of the perfect supercell, in the DFT code (256 atoms): 47 s on one H200.", "DD-r²SCAN relaxation and search for lower states, in the DFT code, 2 runs (256 atoms): 52 to 73 s each on one H100.", "r²SCAN relaxation and search for lower states of the perfect supercell, in the DFT code (256 atoms): 158 s on 16 vCPUs (AMD EPYC).", "r²SCAN relaxation and search for lower states, in the DFT code, 2 runs (256 atoms): 413 to 710 s each on 16 vCPUs (AMD EPYC 9755, Intel Xeon Platinum 8124M)."]}